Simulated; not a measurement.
{"material": "F-43m SiC(110) on Ia-3 Y₂O₃(110)", "family": "junctions of semiconductors and insulators", "design": {"substrate": "Y2O3", "film": "SiC", "fit": 1}, "method": "One abrupt interface between two stoichiometric slabs in vacuum, at 0 K, with the film strained to the substrate. Indices are on the axes of each space group's standard setting. Each crystal was relaxed beforehand in r²SCAN+rVV10 in VASP. The learned potential PET-MAD ranked its faces and endings, and with D3 chose the arrangement, and but for magnetic metals and some other magnets set the film's thinning and inner displacements and each slab's far face, which DFT holds as they are. r²SCAN+rVV10 in our DFT code (PAW, 480 eV, dipole correction) relaxed up to 6 Å on each side of the interface, and the same atoms of each slab alone, for up to three pairs of endings. The values are those of the pair with the highest work of separation less the cost of its two cuts, which is the potential's less what the bare slabs gain in DFT. Band edges are those of the unstrained bulk crystals in HSE06, plus any spin–orbit shift from r²SCAN in VASP, lined up by the atoms' potentials in each slab's middle, and followed to the interface along any field there.", "check_against_measurements": {"summary": "The valence offsets were compared with published measurements on 103 pairs, whatever face was measured, and the conduction offsets on 40, many of them derived from measured gaps. They were 0.91 and 0.93 eV off (root mean square). Half of the valence offsets were within 0.38 eV, but 19 missed by over 1 eV, and the worst by 3.9 eV. Sorted afterwards, those with a face that is said to be made neutral by a partly filled plane, or with a warning of a field, did no better than predicting no change, and those with a gap of over 6 eV were about 1.2 eV off. The work and the dipole are unchecked. About a fifth of the library was added after this comparison: most of its magnets, ordered alloys and semimetals, every crystal of over 24 atoms, and those with Pr, Nd or a noble gas.", "properties": {"valence offset": {"bar": "missed, with a mean error in a change of 0.92 eV, against a bar of 0.35 and 1.76 for predicting no change", "least_change_taken_as_resolved": "0.95 eV"}, "conduction offset": {"bar": "missed, with a mean error in a change of 0.70 eV, against a bar of 0.35 and 1.42 for predicting no change", "least_change_taken_as_resolved": "0.95 eV"}}}, "known_limit": "Our DFT code often warns that a k-mesh, which is shifted off Γ, lacks the crystal's symmetry. For 107 bulk crystals with that warning, the HSE06 gaps were within 0.1 eV of VASP's. Its effect on the slabs is untested.", "warnings": ["Only those faces of Y₂O₃ that have small cells were tried, so it may have one of lower energy.", "Nothing tests how far the two crystals would react in time, or whether this interface could be grown. Other faces, endings or oxygen contents can give very different values."], "caution": "Some of these results are doubtful; see the notes after them.", "substrate": {"formula": "Y2O3", "space_group": "Ia-3", "lattice_lengths_A": [10.585, 10.585, 10.585], "face": "(110)", "cells_in_the_ending": 1, "outer_planes_before_relaxing": "Y₃O₃, YO₃ at 0.4 Å, YO₃ at 1.9 Å, Y₃O₂ at 2.2 Å", "on_the_relaxed_bare_face": "each element's outermost atom lies at a depth of 0.0 Å for O and 0.1 Å for Y", "hse06_gap_eV": 5.68, "r2scan_rvv10_gap_without_spin_orbit_coupling_eV": 4.61, "spin_orbit_coupling_included": true, "bare_ionisation_energy_eV": 5.92, "bare_electron_affinity_eV": 0.25}, "film": {"formula": "SiC", "space_group": "F-43m", "lattice_lengths_A": [4.35, 4.35, 4.35], "face": "(110)", "cells_in_the_ending": 1, "outer_planes_before_relaxing": "SiC, SiC at 1.5 Å", "on_the_relaxed_bare_face": "each element's outermost atom lies at a depth of 0.0 Å for C and 0.2 Å for Si", "note": "The lattice lengths are the unstrained crystal's, and the bare levels the strained film's.", "hse06_gap_eV": 2.22, "r2scan_rvv10_gap_without_spin_orbit_coupling_eV": 1.68, "spin_orbit_coupling_included": false, "bare_ionisation_energy_eV": 6.7, "bare_electron_affinity_eV": 4.47}, "fit": "6 cells of SiC(110) on 1 of Y₂O₃(110), with [1-14] along [1-1-1], in 79.2 Å² and 244 atoms; the film is strained by −0.7% and −0.7% in the plane and +0.3% along its normal", "values": {"valence_offset_eV": 2.31, "conduction_offset_eV": -1.15, "work_of_separation_J_per_m2": 1.85, "shortest_distance_across_A": 1.68, "interface_dipole_eV": 3.08, "alignment": "straddling (type I), with the lower conduction edge in SiC and the higher valence edge in SiC"}, "standard_errors": {"valence_offset_eV": 0.01, "conduction_offset_eV": 0.01, "interface_dipole_eV": 0.1}, "definitions": {"valence_offset_eV": "The film's valence edge less the substrate's.", "conduction_offset_eV": "The film's conduction edge less the substrate's.", "work_of_separation_J_per_m2": "The energy to part the interface into two relaxed slabs, with the film still strained.", "shortest_distance_across_A": "The shortest distance between an atom of the substrate and one of the film.", "interface_dipole_eV": "How far joining raises the film's levels against the substrate's, from where a common vacuum level puts them.", "standard_errors": "Rough allowances for tied endings, a field in a slab, charge in r²SCAN's bands or a semimetal's gap on the k-mesh. They aren't statistical, and leave out the method's own error."}, "search": ["the learned potential PET-MAD, with D3's dispersion, relaxed 64 placings of 2 pairs of endings, and has a work of separation of 1.98 J/m² for this one", "Y₂O₃ ends, before relaxing and in one cell of its face, in Y₃O₃, YO₃ at 0.4 Å, YO₃ at 1.9 Å, Y₃O₂ at 2.2 Å", "SiC ends, before relaxing and in one cell of its face, in SiC, SiC at 1.5 Å"], "other_endings": ["in the same DFT with Y₂O₃ ending in YO₃, Y₃O₂ at 0.4 Å, O at 0.6 Å, Y₃O₃ at 2.1 Å, which ranks 0.01 J/m² behind: valence offset +2.28 eV, conduction offset −1.17 eV, dipole +2.88 eV and work of separation 1.84 J/m², with a bare ionisation energy of 6.10 eV for Y₂O₃ and Si–O nearest across (its joined cell's furthest atom, of O, moved 1.50 Å; less sure, for states deep in a bare slab's gap and a rearranged joined cell)", "another pair of endings ties with the first, in this ranking or in the potential's alone, so its values could have come first"], "bonding": "shortest distance across 1.68 Å (Si–O, the film's atom first); contacts within 1.17 times their covalent radii and 0.7 Å of both atoms' shortest: Si–O 3.8 per nm² at 1.68–1.71 Å, C–Y 6.3 per nm² at 2.50–2.82 Å, Si–Y 3.8 per nm² at 2.86–3.21 Å", "structure": {"cell_A": [[9.167, 0.0, 0.0], [-3.056, 8.643, 0.0], [0.0, 0.0, 50.4]], "symbols": "O Y O O Y Y O O Y O Y O O O Y Y O O O Y O Y O O Y Y O O Y O Y O O O Y Y O O O Y O Y O O Y Y O O Y O Y O O O Y Y O O O Y O Y O O Y Y O O Y O Y O O O Y Y O O O Y O Y O O Y Y O O Y O Y O O O Y Y O O O Y Si C Si C Si C Si C Si C Si C Si C Si C Si C Si C Si C Si C Si C Si C Si C Si C Si C Si C Si C Si C Si C Si C Si C Si C Si C Si C Si C Si C Si C Si C Si C Si C Si C Si C Si C Si C Si C Si C Si C Si C Si C Si C Si C Si C Si C Si C Si C Si C Si C Si C Si C Si C Si C Si C Si C Si C Si C Si C Si C Si C Si C Si C Si C Si C Si C Si C Si C Si C Si C Si C Si C Si C", "substrate_atoms": 100, "positions_from_the_learned_potential_A": [[0.86, 4.26, 7.11], [4.31, 0.22, 7.3], [3.83, 2.34, 7.17], [6.65, 5.92, 7.33], [1.54, 2.23, 7.48], [4.61, 6.53, 7.5], [2.45, 6.98, 7.37], [-0.66, 1.96, 7.68], [-1.24, 4.17, 7.65], [2.27, 0.02, 7.71], [1.72, 5.35, 8.82], [5.25, 7.83, 9.05], [5.25, 0.82, 9.12], [4.04, 5.23, 9.09], [4.41, 3.0, 9.21], [-1.72, 7.27, 9.13], [6.6, 3.38, 9.35], [2.09, 3.11, 9.39], [-0.47, 5.4, 9.35], [7.48, 1.26, 9.45], [-0.73, 8.54, 10.76], [4.38, 6.63, 10.88], [2.06, 6.44, 10.84], [-0.46, 2.31, 11.03], [-1.51, 4.33, 11.1], [4.58, 0.0, 11.12], [6.59, 6.34, 11.16], [4.05, 2.21, 11.33], [1.74, 2.03, 11.33], [6.85, 0.08, 11.43], [-1.33, 7.42, 12.72], [6.58, 3.24, 12.8], [4.05, 5.59, 12.81], [-0.47, 5.26, 12.88], [1.73, 5.68, 12.97], [7.84, 1.36, 12.97], [2.06, 3.47, 13.05], [0.86, 7.84, 13.12], [0.86, 0.81, 13.13], [4.38, 3.38, 13.21], [3.92, 8.64, 14.52], [7.44, 4.46, 14.59], [-2.33, 6.71, 14.6], [3.78, 1.84, 14.76], [4.58, 6.48, 14.84], [1.53, 2.16, 14.84], [-0.73, 2.48, 14.92], [2.33, 6.25, 15.08], [1.73, 8.5, 15.08], [5.25, 4.33, 15.16], [7.84, 0.94, 16.47], [2.19, 3.52, 16.54], [-0.86, 5.12, 16.55], [0.99, 0.85, 16.63], [-1.73, 7.28, 16.71], [4.38, 2.96, 16.71], [0.47, 7.7, 16.79], [5.12, 7.38, 16.86], [5.64, 1.08, 16.87], [1.33, 5.54, 16.95], [5.38, 4.23, 18.26], [1.33, 2.3, 18.34], [8.17, 2.12, 18.34], [2.58, 6.62, 18.5], [4.58, 0.0, 18.58], [-1.53, 4.32, 18.58], [3.53, 2.02, 18.66], [-2.06, 6.52, 18.82], [4.78, 6.34, 18.82], [0.73, 4.41, 18.9], [4.77, 3.11, 20.21], [0.47, 7.57, 20.35], [1.03, 1.28, 20.34], [5.61, 0.93, 20.42], [7.82, 1.35, 20.42], [1.73, 5.65, 20.47], [5.11, 7.79, 20.47], [6.97, 3.55, 20.56], [3.87, 5.12, 20.57], [-1.76, 7.73, 20.65], [0.99, 4.36, 22.19], [4.33, 0.08, 22.07], [3.75, 2.29, 22.14], [6.84, 6.19, 22.22], [1.48, 2.15, 22.42], [4.5, 6.5, 22.31], [2.28, 6.87, 22.49], [-0.68, 2.02, 22.4], [-1.28, 4.25, 22.44], [-0.87, 8.64, 22.76], [1.77, 5.36, 24.11], [5.2, 8.06, 23.65], [5.62, 0.99, 24.63], [3.86, 4.95, 23.7], [4.55, 2.99, 24.02], [-2.01, 7.31, 24.06], [6.54, 3.36, 23.73], [1.05, 2.75, 24.74], [-0.4, 5.6, 24.64], [7.73, 1.47, 24.36], [1.62, 4.51, 43.05], [1.34, 2.79, 43.29], [0.3, 2.42, 41.81], [2.86, 4.95, 41.77], [1.82, 4.58, 40.2], [1.31, 2.78, 40.22], [0.3, 2.42, 38.68], [2.84, 4.94, 38.68], [1.83, 4.58, 37.14], [1.31, 2.78, 37.14], [0.3, 2.42, 35.59], [2.84, 4.94, 35.6], [1.83, 4.58, 34.05], [1.31, 2.78, 34.05], [0.3, 2.42, 32.51], [2.84, 4.94, 32.51], [1.82, 4.58, 30.97], [1.31, 2.77, 30.96], [0.3, 2.43, 29.4], [2.84, 4.95, 29.44], [1.77, 4.6, 27.9], [1.35, 2.8, 27.87], [0.39, 2.5, 26.28], [2.85, 4.96, 26.4], [5.69, 5.95, 43.05], [5.42, 4.23, 43.29], [4.37, 3.86, 41.81], [-2.23, 6.39, 41.77], [5.9, 6.02, 40.2], [5.38, 4.22, 40.22], [4.38, 3.86, 38.68], [-2.25, 6.38, 38.68], [5.9, 6.02, 37.14], [5.39, 4.22, 37.14], [4.37, 3.86, 35.59], [-2.25, 6.38, 35.6], [5.9, 6.02, 34.05], [5.39, 4.22, 34.05], [4.37, 3.86, 32.51], [-2.25, 6.38, 32.51], [5.91, 6.02, 30.98], [5.4, 4.22, 30.99], [4.38, 3.86, 29.49], [-2.26, 6.39, 29.44], [5.9, 6.03, 27.88], [5.44, 4.23, 27.94], [4.12, 3.79, 26.8], [-2.26, 6.42, 26.4], [0.6, 7.39, 43.05], [0.32, 5.67, 43.29], [-0.72, 5.3, 41.81], [1.85, 7.83, 41.77], [0.8, 7.46, 40.2], [0.29, 5.66, 40.22], [-0.72, 5.3, 38.68], [1.83, 7.82, 38.68], [0.81, 7.46, 37.14], [0.3, 5.66, 37.14], [-0.72, 5.3, 35.59], [1.82, 7.82, 35.6], [0.81, 7.46, 34.05], [0.3, 5.66, 34.05], [-0.72, 5.3, 32.51], [1.82, 7.82, 32.51], [0.81, 7.45, 30.97], [0.28, 5.65, 30.95], [-0.74, 5.28, 29.4], [1.81, 7.8, 29.42], [0.78, 7.4, 27.86], [0.23, 5.63, 27.82], [-0.89, 5.21, 26.22], [1.75, 7.71, 26.32], [7.73, 0.19, 43.05], [4.4, 7.11, 43.29], [3.36, 6.74, 41.81], [-0.19, 0.63, 41.77], [7.93, 0.26, 40.2], [4.37, 7.1, 40.22], [3.36, 6.74, 38.68], [-0.21, 0.62, 38.68], [7.94, 0.26, 37.14], [4.37, 7.1, 37.14], [3.35, 6.74, 35.59], [-0.21, 0.62, 35.6], [7.94, 0.26, 34.05], [4.37, 7.1, 34.05], [3.35, 6.74, 32.51], [-0.21, 0.62, 32.51], [7.94, 0.27, 30.96], [4.38, 7.11, 30.98], [3.35, 6.75, 29.47], [-0.22, 0.62, 29.41], [7.94, 0.31, 27.82], [4.4, 7.14, 27.91], [3.13, 6.69, 26.69], [-0.1, 0.69, 26.35], [2.63, 1.63, 43.05], [-0.69, 8.55, 43.29], [-1.74, 8.18, 41.81], [3.88, 2.07, 41.77], [2.84, 1.7, 40.2], [-0.73, 8.54, 40.22], [-1.74, 8.18, 38.68], [3.86, 2.06, 38.68], [2.85, 1.7, 37.14], [-0.72, 8.54, 37.14], [-1.74, 8.18, 35.59], [3.86, 2.06, 35.6], [2.85, 1.7, 34.05], [-0.72, 8.54, 34.05], [-1.74, 8.18, 32.51], [3.86, 2.06, 32.51], [2.85, 1.71, 30.97], [-0.71, 8.55, 31.0], [-1.74, 8.19, 29.5], [3.87, 2.06, 29.43], [2.85, 1.72, 27.88], [-0.67, 8.56, 27.98], [-1.95, 8.13, 26.79], [3.86, 2.1, 26.36], [6.71, 3.07, 43.05], [6.44, 1.35, 43.29], [5.39, 0.98, 41.81], [-1.21, 3.51, 41.77], [6.92, 3.14, 40.2], [6.4, 1.34, 40.22], [5.39, 0.98, 38.68], [-1.23, 3.5, 38.68], [6.92, 3.14, 37.14], [6.41, 1.34, 37.14], [5.39, 0.98, 35.59], [-1.23, 3.5, 35.6], [6.92, 3.14, 34.05], [6.41, 1.34, 34.05], [5.39, 0.98, 32.51], [-1.23, 3.5, 32.51], [6.93, 3.13, 30.96], [6.4, 1.33, 30.94], [5.39, 0.97, 29.38], [7.92, 3.47, 29.41], [6.95, 3.09, 27.79], [6.37, 1.3, 27.76], [5.18, 0.84, 26.24], [-1.17, 3.43, 26.35]], "relaxed_positions_A": [[0.86, 4.26, 7.11], [4.31, 0.22, 7.3], [3.83, 2.34, 7.17], [6.65, 5.92, 7.33], [1.54, 2.23, 7.48], [4.61, 6.53, 7.5], [2.45, 6.98, 7.37], [-0.66, 1.96, 7.68], [-1.24, 4.17, 7.65], [2.27, 0.02, 7.71], [1.72, 5.35, 8.82], [5.25, 7.83, 9.05], [5.25, 0.82, 9.12], [4.04, 5.23, 9.09], [4.41, 3.0, 9.21], [-1.72, 7.27, 9.13], [6.6, 3.38, 9.35], [2.09, 3.11, 9.39], [-0.47, 5.4, 9.35], [7.48, 1.26, 9.45], [-0.73, 8.54, 10.76], [4.38, 6.63, 10.88], [2.06, 6.44, 10.84], [-0.46, 2.31, 11.03], [-1.51, 4.33, 11.1], [4.58, 0.0, 11.12], [6.59, 6.34, 11.16], [4.05, 2.21, 11.33], [1.74, 2.03, 11.33], [6.85, 0.08, 11.43], [-1.33, 7.42, 12.72], [6.58, 3.24, 12.8], [4.05, 5.59, 12.81], [-0.47, 5.26, 12.88], [1.73, 5.68, 12.97], [7.84, 1.36, 12.97], [2.06, 3.47, 13.05], [0.86, 7.84, 13.12], [0.86, 0.81, 13.13], [4.38, 3.38, 13.21], [3.92, 8.64, 14.52], [7.44, 4.46, 14.59], [-2.33, 6.71, 14.6], [3.78, 1.84, 14.76], [4.58, 6.48, 14.84], [1.53, 2.16, 14.84], [-0.73, 2.48, 14.92], [2.33, 6.25, 15.08], [1.73, 8.5, 15.08], [5.25, 4.33, 15.16], [7.84, 0.94, 16.47], [2.19, 3.52, 16.54], [-0.86, 5.12, 16.55], [0.99, 0.85, 16.63], [-1.73, 7.28, 16.71], [4.38, 2.96, 16.71], [0.47, 7.7, 16.79], [5.12, 7.38, 16.86], [5.64, 1.08, 16.87], [1.33, 5.54, 16.95], [5.38, 4.23, 18.26], [1.33, 2.3, 18.34], [8.17, 2.12, 18.34], [2.58, 6.62, 18.5], [4.58, 0.0, 18.58], [-1.53, 4.32, 18.58], [3.53, 2.02, 18.66], [-2.06, 6.52, 18.82], [4.78, 6.34, 18.82], [0.73, 4.41, 18.9], [4.78, 3.1, 20.23], [0.46, 7.57, 20.34], [1.04, 1.28, 20.33], [5.61, 0.93, 20.41], [7.82, 1.35, 20.42], [1.73, 5.65, 20.48], [5.11, 7.79, 20.46], [6.98, 3.55, 20.55], [3.87, 5.11, 20.56], [-1.77, 7.73, 20.67], [1.0, 4.35, 22.17], [4.32, 0.07, 22.07], [3.75, 2.28, 22.13], [6.83, 6.18, 22.22], [1.48, 2.14, 22.44], [4.49, 6.49, 22.31], [2.27, 6.86, 22.47], [-0.67, 2.03, 22.37], [-1.27, 4.25, 22.43], [-0.88, 8.63, 22.73], [1.77, 5.35, 24.12], [5.2, 8.07, 23.6], [5.64, 1.01, 24.68], [3.85, 4.94, 23.69], [4.55, 2.97, 24.02], [-2.02, 7.3, 24.06], [6.52, 3.3, 23.62], [1.0, 2.74, 24.73], [-0.41, 5.6, 24.64], [7.72, 1.48, 24.34], [1.6, 4.52, 43.08], [1.33, 2.8, 43.32], [0.29, 2.43, 41.83], [2.85, 4.96, 41.8], [1.81, 4.59, 40.23], [1.3, 2.79, 40.25], [0.29, 2.43, 38.71], [2.83, 4.95, 38.7], [1.81, 4.59, 37.17], [1.3, 2.79, 37.17], [0.29, 2.43, 35.62], [2.83, 4.95, 35.62], [1.81, 4.59, 34.08], [1.3, 2.79, 34.08], [0.29, 2.43, 32.54], [2.83, 4.95, 32.54], [1.81, 4.59, 31.0], [1.3, 2.79, 30.98], [0.28, 2.44, 29.42], [2.82, 4.96, 29.46], [1.76, 4.61, 27.91], [1.33, 2.81, 27.89], [0.36, 2.51, 26.29], [2.83, 4.97, 26.41], [5.68, 5.96, 43.08], [5.41, 4.24, 43.32], [4.36, 3.87, 41.83], [-2.24, 6.4, 41.8], [5.89, 6.03, 40.23], [5.37, 4.23, 40.25], [4.36, 3.87, 38.71], [-2.26, 6.39, 38.7], [5.89, 6.03, 37.17], [5.38, 4.23, 37.17], [4.36, 3.87, 35.62], [-2.26, 6.39, 35.62], [5.89, 6.03, 34.08], [5.38, 4.23, 34.08], [4.36, 3.87, 32.54], [-2.26, 6.39, 32.54], [5.9, 6.03, 31.0], [5.39, 4.23, 31.01], [4.36, 3.87, 29.5], [-2.27, 6.4, 29.46], [5.9, 6.05, 27.9], [5.43, 4.25, 27.95], [4.13, 3.82, 26.78], [-2.29, 6.44, 26.39], [0.58, 7.4, 43.08], [0.31, 5.68, 43.32], [-0.73, 5.31, 41.83], [1.83, 7.84, 41.8], [0.79, 7.47, 40.23], [0.28, 5.67, 40.25], [-0.73, 5.31, 38.71], [1.81, 7.83, 38.7], [0.8, 7.47, 37.17], [0.28, 5.67, 37.17], [-0.73, 5.31, 35.62], [1.81, 7.83, 35.62], [0.8, 7.47, 34.08], [0.28, 5.67, 34.08], [-0.73, 5.31, 32.54], [1.81, 7.83, 32.54], [0.8, 7.47, 30.99], [0.27, 5.66, 30.97], [-0.75, 5.29, 29.41], [1.8, 7.82, 29.44], [0.77, 7.41, 27.87], [0.22, 5.64, 27.83], [-0.9, 5.23, 26.24], [1.75, 7.74, 26.34], [7.71, 0.2, 43.08], [4.39, 7.12, 43.32], [3.34, 6.75, 41.83], [-0.2, 0.64, 41.8], [7.92, 0.27, 40.23], [4.35, 7.11, 40.25], [3.34, 6.75, 38.71], [-0.22, 0.63, 38.7], [7.93, 0.27, 37.17], [4.36, 7.11, 37.17], [3.34, 6.75, 35.62], [-0.23, 0.63, 35.62], [7.93, 0.27, 34.08], [4.36, 7.11, 34.08], [3.34, 6.75, 32.54], [-0.23, 0.63, 32.54], [7.93, 0.28, 30.99], [4.37, 7.12, 31.0], [3.33, 6.76, 29.49], [-0.23, 0.64, 29.44], [7.93, 0.31, 27.84], [4.39, 7.14, 27.93], [3.14, 6.71, 26.69], [-0.13, 0.7, 26.35], [2.62, 1.64, 43.08], [-0.71, 8.56, 43.32], [-1.75, 8.19, 41.83], [3.87, 2.08, 41.8], [2.83, 1.71, 40.23], [-0.74, 8.55, 40.25], [-1.75, 8.19, 38.71], [3.85, 2.07, 38.7], [2.83, 1.71, 37.17], [-0.74, 8.55, 37.17], [-1.75, 8.19, 35.62], [3.85, 2.07, 35.62], [2.83, 1.71, 34.08], [-0.74, 8.55, 34.08], [-1.75, 8.19, 32.54], [3.85, 2.07, 32.54], [2.84, 1.72, 30.99], [-0.73, 8.56, 31.01], [-1.76, 8.2, 29.51], [3.86, 2.07, 29.45], [2.84, 1.74, 27.89], [-0.68, 8.58, 27.98], [-1.95, 8.16, 26.79], [3.85, 2.11, 26.37], [6.7, 3.08, 43.08], [6.42, 1.36, 43.32], [5.38, 0.99, 41.83], [-1.22, 3.52, 41.8], [6.9, 3.15, 40.23], [6.39, 1.35, 40.25], [5.38, 0.99, 38.71], [-1.24, 3.51, 38.7], [6.91, 3.15, 37.17], [6.39, 1.35, 37.17], [5.38, 0.99, 35.62], [-1.24, 3.51, 35.62], [6.91, 3.15, 34.08], [6.39, 1.35, 34.08], [5.38, 0.99, 32.54], [-1.24, 3.51, 32.54], [6.92, 3.14, 30.98], [6.39, 1.34, 30.97], [5.38, 0.98, 29.4], [7.9, 3.49, 29.43], [6.94, 3.11, 27.81], [6.37, 1.32, 27.79], [5.2, 0.87, 26.29], [-1.22, 3.44, 26.34]], "largest_force_eV_per_A": 0.063}, "notes_on_the_results": {"warnings": ["Alone, the slab of SiC has states deep in its gap, as a face that isn't fully reconstructed does. Its bare levels, the dipole and the work may therefore be far from a real surface's, and so may the line-up where the crystals hardly bond."]}, "run_times": ["structure search with the learned potential PET-MAD and D3 (244 atoms): 917 s on 16 vCPUs (AMD EPYC).", "r²SCAN+rVV10 potentials and edges of a bulk crystal in our DFT code, 2 runs (2 to 40 atoms): 6 to 9 s each on 16 vCPUs (AMD EPYC, Intel Xeon).", "HSE06 band edges of a bulk crystal in our DFT code (40 atoms): 12 s on 60 vCPUs (AMD EPYC).", "HSE06 band edges of a bulk crystal in our DFT code (2 atoms): 8 s on 16 vCPUs (Intel Xeon).", "r²SCAN+rVV10 relaxation of a slab in our DFT code, 5 runs (100 to 244 atoms): 63 to 827 s each on 16 vCPUs (AMD EPYC, Intel Xeon).", "r²SCAN+rVV10 single point of a slab in our DFT code, 2 runs (244 atoms): 201 to 229 s each on 60 vCPUs (Intel Xeon).", "r²SCAN+rVV10 single point of a slab in our DFT code, 3 runs (100 to 144 atoms): 69 to 205 s each on 16 vCPUs (AMD EPYC, Intel Xeon)."]}